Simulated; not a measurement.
{"material": "P4/mmm MnPt(001) on P4/nmm BiOCl(001)", "family": "metals on semiconductors and insulators", "design": {"substrate": "BiOCl", "film": "MnPt", "fit": 1}, "method": "One abrupt interface between two stoichiometric slabs in vacuum, at 0 K, with the film strained to the substrate. Indices are on the axes of each space group's standard setting. Each crystal was relaxed beforehand in r²SCAN+rVV10 in VASP. The learned potential PET-MAD ranked its faces and endings, and with D3 chose the arrangement, and but for magnetic metals and some other magnets set the film's thinning and inner displacements and each slab's far face, which DFT holds as they are. r²SCAN+rVV10 in our DFT code (PAW, 480 eV, dipole correction) relaxed up to 6 Å on each side of the interface, and the same atoms of each slab alone, for up to three pairs of endings. The values are those of the pair with the highest work of separation less the cost of its two cuts, which is the potential's less what the bare slabs gain in DFT. Band edges are those of the unstrained bulk crystals in HSE06, plus any spin–orbit shift, lined up by the atoms' potentials in each slab's middle, and followed to the interface along any field there. The spin–orbit shifts of BiOCl are HSE06's own, on that build. They're how far the whole zone's edges move, against the mean potential, when the coupling is turned on.", "check_against_measurements": {"summary": "The barriers were compared with published measurements on 249 pairs, whatever face was measured and with a pair's two barriers related by its measured gap, and were 0.45 eV off for electrons and 0.53 for holes (root mean square), with the largest misses on wide gaps. Their differences between two substrates under one metal beat predicting none, though for electrons only narrowly without the gaps of over 5 eV, but those between two metals on one substrate didn't: they were 0.44 eV off against 0.38, though 70% of those measured at 0.2 eV or more had the right sign. The works were compared with those of 62 pairs, mostly from liquid drops on ceramics or glass and then raised by 28% (the median by which the solid metals' calculated surface energies exceed their liquids' measured surface tensions), and were 0.76 J/m² too high on average, most of all on nitrides, SiC and diamond, and their differences were worse than predicting none (1.04 against 0.54 J/m²). The dipole is unchecked. Where two metals' barriers were calculated to differ by 0.65 eV or more, the measured difference was typically a third of that, so a ranking of metals is the calculation's, and may not hold in real contacts. The 25 electron barriers that were calculated at 0.6 eV or less, with 1.5 eV or more for holes, were 0.5 eV too low on average. About a fifth of the library was added after this comparison: most of its magnets, ordered alloys and semimetals, every crystal of over 24 atoms, and those with Pr, Nd or a noble gas. Eleven electron barriers with those metals, seven of them Cr's, were then 0.77 eV off, or 0.43 without Cr on BN, which was 2.2 eV too low. Three more were stopped unfinished.", "properties": {"electron barrier": {"bar": "missed, with an error in a change of substrate of 0.63 eV, against a bar of 0.40 and 1.31 for predicting no change", "least_change_taken_as_resolved": "0.65 eV"}, "hole barrier": {"bar": "missed, with an error in a change of substrate of 0.80 eV, against a bar of 0.40 and 1.71 for predicting no change", "least_change_taken_as_resolved": "0.8 eV"}}, "failed": {"a barrier's change between two metals on one substrate": "an error of 0.44 eV, against a bar of 0.40 and 0.38 for predicting no change", "work of separation": "an error in a change of 1.04 J/m², against a bar of 0.45 and 0.54 for predicting no change"}}, "known_limit": "Against measurements of liquid metals on crystals with a gap, this method's works of separation did worse than predicting no change. They are those of ideal, clean faces, and can be many times the measured ones, above all on diamond, SiC and nitrides.", "warnings": ["r²SCAN often makes a magnetic metal's moments too large, as it may MnPt's.", "Nothing tests how far the two crystals would react in time, or whether this interface could be grown. Other faces, endings or oxygen contents can give very different values."], "caution": "Some of these results are doubtful; see the notes after them.", "substrate": {"formula": "BiOCl", "space_group": "P4/nmm", "lattice_lengths_A": [3.893, 3.893, 7.352], "face": "(001)", "cells_in_the_ending": 1, "outer_planes_before_relaxing": "Cl, Bi at 1.3 Å, O₂ at 2.6 Å", "on_the_relaxed_bare_face": "each element's outermost atom lies at a depth of 0.0 Å for Cl, 1.4 Å for Bi and 2.6 Å for O", "hse06_gap_eV": 3.24, "r2scan_rvv10_gap_without_spin_orbit_coupling_eV": 3.0, "spin_orbit_coupling_included": true, "bare_ionisation_energy_eV": 8.22, "bare_electron_affinity_eV": 4.98}, "film": {"formula": "MnPt", "space_group": "P4/mmm", "lattice_lengths_A": [2.826, 2.826, 3.649], "face": "(001)", "cells_in_the_ending": 1, "outer_planes_before_relaxing": "Pt₂, Mn₂ at 1.8 Å", "on_the_relaxed_bare_face": "each element's outermost atom lies at a depth of 0.0 Å for Pt and 1.7 Å for Mn", "note": "The lattice lengths are the unstrained crystal's, and the bare levels the strained film's.", "bare_work_function_eV": 5.18}, "fit": "1 cell of MnPt(001) on 1 of BiOCl(001), with [1-10] along [100], in 15.2 Å² and 34 atoms; the film is strained by −2.6% and −2.6% in the plane and +2.8% along its normal", "values": {"electron_barrier_eV": null, "hole_barrier_eV": null, "work_of_separation_J_per_m2": 0.58, "shortest_distance_across_A": 2.6, "interface_dipole_eV": null}, "standard_errors": {"electron_barrier_eV": null, "hole_barrier_eV": null, "interface_dipole_eV": null}, "definitions": {"electron_barrier_eV": "The substrate's conduction edge less the Fermi level.", "hole_barrier_eV": "The Fermi level less the substrate's valence edge.", "work_of_separation_J_per_m2": "The energy to part the interface into two relaxed slabs, with the film still strained.", "shortest_distance_across_A": "The shortest distance between an atom of the substrate and one of the film.", "interface_dipole_eV": "How far joining raises the film's levels against the substrate's, from where a common vacuum level puts them.", "standard_errors": "Rough allowances for tied endings, a field in a slab, charge in r²SCAN's bands or a semimetal's gap on the k-mesh. They aren't statistical, and leave out the method's own error."}, "search": ["the learned potential PET-MAD, with D3's dispersion, relaxed 32 placings of 2 pairs of endings, and has a work of separation of 0.69 J/m² for this one", "BiOCl ends, before relaxing and in one cell of its face, in Cl, Bi at 1.3 Å, O₂ at 2.6 Å", "MnPt ends, before relaxing and in one cell of its face, in Pt₂, Mn₂ at 1.8 Å", "the potential has no spin, and was given V in place of Mn", "in the search, magnetic MnPt kept its bulk's structure throughout"], "other_endings": null, "bonding": "shortest distance across 2.60 Å (Pt–Cl, the film's atom first); contacts within 1.17 times their covalent radii and 0.7 Å of both atoms' shortest: Pt–Cl 6.6 per nm² at 2.60 Å", "magnetism": ["bulk MnPt is antiferromagnetic, with 4.0 µB on Mn, which came lowest from 6 collinear starts in VASP's r²SCAN before it was relaxed, by 72 meV for each magnetic atom; longer and non-collinear orders weren't tried, and the real crystal's may differ", "in our DFT code's spheres, which differ from VASP's, its magnetic atoms nearest the interface have 3.9 µB on Mn, against 3.9 µB on Mn at the bare face; inside the slab they have 4.0 µB on Mn", "MnPt's cells are counted as magnetic ones, and its slab's moments needn't cancel", "with spins started as in the bulk, the joined cell has 0.0 µB, and its parts 0.0"], "moments_of_the_structures_atoms_bohr_magnetons": [-0.0, -0.0, 0.0, 0.0, -0.0, -0.0, -0.0, -0.0, 0.0, 0.0, -0.0, -0.0, 0.0, 0.0, -0.0, 0.0, -0.0, 0.0, 4.2, -4.2, 0.0, 0.0, 3.96, -3.96, 0.0, 0.0, 3.95, -3.95, 0.0, 0.0, 3.87, -3.87, 0.0, 0.0], "structure": {"cell_A": [[3.893, 0.0, 0.0], [0.0, 3.893, 0.0], [0.0, 0.0, 50.4]], "symbols": "Cl Bi O O Bi Cl Cl Bi O O Bi Cl Cl Bi O O Bi Cl Mn Mn Pt Pt Mn Mn Pt Pt Mn Mn Pt Pt Mn Mn Pt Pt", "substrate_atoms": 18, "positions_from_the_learned_potential_A": [[1.95, 0.0, 7.5], [3.89, 1.95, 8.88], [3.89, 0.0, 10.13], [1.94, 1.95, 10.13], [1.94, 0.0, 11.38], [0.0, 1.95, 12.72], [1.95, 0.0, 14.9], [0.0, 1.95, 16.23], [0.0, 0.0, 17.48], [1.95, 1.95, 17.48], [1.95, 0.0, 18.74], [0.0, 1.95, 20.07], [1.95, 0.0, 22.25], [3.89, 1.95, 23.49], [0.0, 0.0, 24.78], [1.95, 1.95, 24.78], [1.95, 0.0, 26.0], [0.0, 1.95, 27.31], [1.95, 1.95, 42.9], [0.0, 0.01, 42.9], [1.95, 0.01, 41.02], [0.0, 1.95, 41.02], [1.95, 1.95, 39.15], [0.0, 0.01, 39.15], [1.95, 0.01, 37.27], [0.0, 1.95, 37.27], [1.95, 1.95, 35.39], [0.0, 0.01, 35.39], [1.95, 0.01, 33.52], [0.0, 1.95, 33.52], [1.95, 1.95, 31.64], [0.0, 0.01, 31.64], [1.95, 0.01, 29.76], [0.0, 1.95, 29.76]], "relaxed_positions_A": [[1.95, 0.0, 7.5], [3.89, 1.95, 8.88], [3.89, 0.0, 10.13], [1.94, 1.95, 10.13], [1.94, 0.0, 11.38], [0.0, 1.95, 12.72], [1.95, 0.0, 14.9], [0.0, 1.95, 16.23], [0.0, 0.0, 17.48], [1.95, 1.95, 17.48], [1.95, 0.0, 18.74], [0.0, 1.95, 20.07], [1.95, 0.0, 22.25], [3.89, 1.95, 23.54], [-0.0, 0.0, 24.79], [1.95, 1.95, 24.79], [1.95, 0.0, 26.03], [-0.0, 1.95, 27.28], [1.95, 1.95, 42.92], [0.0, 0.01, 42.92], [1.95, 0.01, 41.04], [0.0, 1.95, 41.04], [1.95, 1.95, 39.16], [0.0, 0.01, 39.16], [1.95, 0.01, 37.29], [0.0, 1.95, 37.29], [1.95, 1.95, 35.41], [0.0, 0.01, 35.41], [1.95, 0.01, 33.56], [0.0, 1.95, 33.56], [1.95, 1.95, 31.64], [0.0, 0.01, 31.64], [1.95, 0.01, 29.9], [0.0, 1.95, 29.88]], "largest_force_eV_per_A": 0.037}, "notes_on_the_results": {"warnings": ["The Fermi level has reached r²SCAN's own conduction band, whose carriers hold it back, so the barriers are less sure. The edges are read just behind the relaxed atoms.", "The comparison with measurements had no search of the whole zone, and took every spin–orbit shift from r²SCAN, so it doesn't test how the edges of BiOCl are found here."], "why_null": "Values of electron_barrier_eV, hole_barrier_eV, interface_dipole_eV and other_endings that aren't known to be sound are left out."}, "run_times": ["structure search with the learned potential PET-MAD and D3 (34 atoms): 137 s on 16 vCPUs (AMD EPYC).", "r²SCAN+rVV10 potentials and edges of a bulk crystal in our DFT code (6 atoms): 4 s on 16 vCPUs (AMD EPYC).", "HSE06 band edges of a bulk crystal in our DFT code (6 atoms): 6 s on 16 vCPUs (AMD EPYC).", "r²SCAN+rVV10 relaxation of a slab in our DFT code, 6 runs (16 to 34 atoms): 28 to 609 s each on 16 vCPUs (Intel Xeon).", "r²SCAN+rVV10 single point of a slab in our DFT code, 5 runs (16 to 34 atoms): 36 to 173 s each on 16 vCPUs (Intel Xeon).", "HSE06 band edges of BiOCl, at listed points and over the zone, in our DFT code (6 atoms): 12 s on 16 vCPUs (AMD EPYC).", "HSE06 band edges of BiOCl over the zone, without and with spin–orbit coupling, each started from r²SCAN, in our DFT code (6 atoms): 32 s on 16 vCPUs (Intel Xeon)."]}